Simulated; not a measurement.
{"material": "Fm-3m CoSi₂(110) on C2/m Zn₂V₂O₇(021)", "family": "metals on semiconductors and insulators", "design": {"substrate": "Zn2V2O7", "film": "CoSi2", "fit": 1}, "method": "One abrupt interface between two stoichiometric slabs in vacuum, at 0 K, with the film strained to the substrate. Indices are on the axes of each space group's standard setting. Each crystal was relaxed beforehand in r²SCAN+rVV10 in VASP. The learned potential PET-MAD ranked its faces and endings, and with D3 chose the arrangement, and but for magnetic metals and some other magnets set the film's thinning and inner displacements and each slab's far face, which DFT holds as they are. r²SCAN+rVV10 in our DFT code (PAW, 480 eV, dipole correction) relaxed up to 6 Å on each side of the interface, and the same atoms of each slab alone, for up to three pairs of endings. The values are those of the pair with the highest work of separation less the cost of its two cuts, which is the potential's less what the bare slabs gain in DFT. Band edges are those of the unstrained bulk crystals in HSE06, plus any spin–orbit shift from r²SCAN in VASP, lined up by the atoms' potentials in each slab's middle, and followed to the interface along any field there.", "check_against_measurements": {"summary": "The barriers were compared with published measurements on 249 pairs, whatever face was measured and with a pair's two barriers related by its measured gap, and were 0.45 eV off for electrons and 0.53 for holes (root mean square), with the largest misses on wide gaps. Their differences between two substrates under one metal beat predicting none, though for electrons only narrowly without the gaps of over 5 eV, but those between two metals on one substrate didn't: they were 0.44 eV off against 0.38, though 70% of those measured at 0.2 eV or more had the right sign. The works were compared with those of 62 pairs, mostly from liquid drops on ceramics or glass and then raised by 28% (the median by which the solid metals' calculated surface energies exceed their liquids' measured surface tensions), and were 0.76 J/m² too high on average, most of all on nitrides, SiC and diamond, and their differences were worse than predicting none (1.04 against 0.54 J/m²). The dipole is unchecked. Where two metals' barriers were calculated to differ by 0.65 eV or more, the measured difference was typically a third of that, so a ranking of metals is the calculation's, and may not hold in real contacts. The 25 electron barriers that were calculated at 0.6 eV or less, with 1.5 eV or more for holes, were 0.5 eV too low on average. About a fifth of the library was added after this comparison: most of its magnets, ordered alloys and semimetals, every crystal of over 24 atoms, and those with Pr, Nd or a noble gas. Eleven electron barriers with those metals, seven of them Cr's, were then 0.77 eV off, or 0.43 without Cr on BN, which was 2.2 eV too low. Three more were stopped unfinished.", "properties": {"electron barrier": {"bar": "missed, with an error in a change of substrate of 0.63 eV, against a bar of 0.40 and 1.31 for predicting no change", "least_change_taken_as_resolved": "0.65 eV"}, "hole barrier": {"bar": "missed, with an error in a change of substrate of 0.80 eV, against a bar of 0.40 and 1.71 for predicting no change", "least_change_taken_as_resolved": "0.8 eV"}}, "failed": {"a barrier's change between two metals on one substrate": "an error of 0.44 eV, against a bar of 0.40 and 0.38 for predicting no change", "work of separation": "an error in a change of 1.04 J/m², against a bar of 0.45 and 0.54 for predicting no change"}}, "known_limit": "Against measurements of liquid metals on crystals with a gap, this method's works of separation did worse than predicting no change. They are those of ideal, clean faces, and can be many times the measured ones, above all on diamond, SiC and nitrides.", "warnings": ["Nothing tests how far the two crystals would react in time, or whether this interface could be grown. Other faces, endings or oxygen contents can give very different values."], "caution": "Some of these results are doubtful; see the notes after them.", "substrate": {"formula": "Zn2V2O7", "space_group": "C2/m", "lattice_lengths_A": [6.448, 8.465, 4.968], "face": "(021)", "cells_in_the_ending": 1, "outer_planes_before_relaxing": "O, O at 1.3 Å, ZnVO at 1.7 Å, O₂ at 2.1 Å", "on_the_relaxed_bare_face": "each element's outermost atom lies at a depth of 0.0 Å for O, 1.5 Å for V and 1.8 Å for Zn", "hse06_gap_eV": 3.45, "r2scan_rvv10_gap_without_spin_orbit_coupling_eV": 2.27, "spin_orbit_coupling_included": true, "bare_ionisation_energy_eV": 8.78, "bare_electron_affinity_eV": 5.33}, "film": {"formula": "CoSi2", "space_group": "Fm-3m", "lattice_lengths_A": [5.308, 5.308, 5.308], "face": "(110)", "cells_in_the_ending": 1, "outer_planes_before_relaxing": "CoSi₂, CoSi₂ at 1.9 Å", "on_the_relaxed_bare_face": "each element's outermost atom lies at a depth of 0.0 Å for Co and 0.1 Å for Si", "note": "The lattice lengths are the unstrained crystal's, and the bare levels the strained film's.", "bare_work_function_eV": 5.02}, "fit": "2 cells of CoSi₂(110) on 1 of Zn₂V₂O₇(021), with [1-12] along [100], in 41.4 Å² and 108 atoms; the film is strained by +4.9% and −1.0% in the plane and −1.1% along its normal", "values": {"electron_barrier_eV": 0.43, "hole_barrier_eV": 3.02, "work_of_separation_J_per_m2": 1.71, "shortest_distance_across_A": 1.72, "interface_dipole_eV": -0.74}, "standard_errors": {"electron_barrier_eV": 0.2, "hole_barrier_eV": 0.2, "interface_dipole_eV": 0.2}, "definitions": {"electron_barrier_eV": "The substrate's conduction edge less the Fermi level.", "hole_barrier_eV": "The Fermi level less the substrate's valence edge.", "work_of_separation_J_per_m2": "The energy to part the interface into two relaxed slabs, with the film still strained.", "shortest_distance_across_A": "The shortest distance between an atom of the substrate and one of the film.", "interface_dipole_eV": "How far joining raises the film's levels against the substrate's, from where a common vacuum level puts them.", "standard_errors": "Rough allowances for tied endings, a field in a slab, charge in r²SCAN's bands or a semimetal's gap on the k-mesh. They aren't statistical, and leave out the method's own error."}, "search": ["the learned potential PET-MAD, with D3's dispersion, relaxed 32 placings, and has a work of separation of 1.86 J/m² for this one", "Zn₂V₂O₇ ends, before relaxing and in one cell of its face, in O, O at 1.3 Å, ZnVO at 1.7 Å, O₂ at 2.1 Å", "CoSi₂ ends, before relaxing and in one cell of its face, in CoSi₂, CoSi₂ at 1.9 Å"], "other_endings": [], "bonding": "shortest distance across 1.72 Å (Si–O, the film's atom first); contacts within 1.17 times their covalent radii and 0.7 Å of both atoms' shortest: Si–O 9.7 per nm² at 1.72–1.84 Å, Co–O 2.4 per nm² at 2.12 Å, Co–V 2.4 per nm² at 2.27 Å, Co–Zn 2.4 per nm² at 2.44 Å", "structure": {"cell_A": [[6.448, 0.0, 0.0], [-2.021, 6.414, 0.0], [0.0, 0.0, 44.8]], "symbols": "O O Zn V O O O V Zn O O O O Zn V O O O V Zn O O O O Zn V O O O V Zn O O O O Zn V O O O V Zn O O O O Zn V O O O V Zn O O O O Zn V O O O V Zn O O Co Si Si Co Si Si Co Si Si Co Si Si Co Si Si Co Si Si Co Si Si Co Si Si Co Si Si Co Si Si Co Si Si Co Si Si Co Si Si Co Si Si", "substrate_atoms": 66, "positions_from_the_learned_potential_A": [[3.03, 5.71, 6.77], [0.9, 4.73, 8.17], [1.15, 2.75, 8.58], [2.86, 5.23, 8.26], [1.68, 0.93, 8.22], [4.65, 5.16, 8.82], [2.96, 3.38, 8.53], [-0.27, 5.83, 8.92], [4.2, 2.13, 9.13], [4.43, 0.21, 9.28], [-0.4, 2.64, 9.74], [0.05, 5.94, 10.62], [3.97, 2.12, 11.19], [3.96, 0.01, 11.3], [-0.27, 2.53, 11.48], [3.25, 4.93, 11.68], [1.44, 2.94, 11.66], [-0.31, 0.97, 12.05], [3.08, 3.3, 12.13], [-1.15, 5.78, 12.2], [-0.96, 3.75, 12.52], [2.84, 0.04, 12.99], [3.22, 3.06, 13.8], [-1.35, 5.76, 14.27], [5.25, 3.71, 14.58], [0.94, 6.2, 14.66], [-0.0, 2.15, 14.83], [4.64, 0.15, 14.98], [0.82, 4.57, 15.13], [-0.13, 0.52, 15.3], [2.02, 3.01, 15.38], [2.17, 0.96, 15.69], [4.04, 3.66, 16.17], [-0.0, 0.26, 16.98], [1.87, 2.96, 17.45], [2.02, 0.92, 17.76], [4.17, 3.41, 17.84], [1.2, 5.77, 18.01], [-0.6, 3.77, 18.16], [4.04, 1.78, 18.31], [1.08, 4.14, 18.48], [5.25, 0.22, 18.56], [3.38, 4.58, 18.87], [0.82, 0.87, 19.35], [1.2, 3.89, 20.16], [5.05, 0.2, 20.69], [3.08, 4.52, 20.94], [0.88, 0.63, 21.02], [4.34, 2.98, 21.28], [2.57, 0.98, 21.44], [-1.23, 5.42, 21.47], [4.23, 1.35, 21.72], [-0.08, 3.84, 21.64], [0.1, 1.87, 22.07], [1.78, 4.35, 22.52], [4.44, 1.08, 23.46], [-0.1, 3.93, 24.22], [-0.13, 1.76, 24.04], [1.89, 4.19, 24.21], [1.27, 0.25, 24.21], [3.65, 4.72, 24.21], [2.09, 2.67, 24.98], [-1.26, 5.12, 24.8], [3.08, 0.98, 24.75], [1.75, 5.25, 25.88], [-0.55, 1.87, 25.98], [2.66, 2.08, 38.03], [0.54, 6.19, 37.98], [2.77, 4.39, 37.98], [1.65, 5.28, 36.23], [3.81, 6.13, 36.23], [3.73, 1.23, 36.24], [2.66, 2.08, 34.39], [0.59, 6.14, 34.37], [2.72, 4.43, 34.37], [1.66, 5.29, 32.54], [3.82, 6.14, 32.53], [3.73, 1.23, 32.53], [2.66, 2.09, 30.65], [0.58, 6.16, 30.71], [2.73, 4.43, 30.7], [1.66, 5.33, 28.87], [3.83, 6.13, 28.87], [3.72, 1.27, 28.77], [2.66, 2.12, 26.87], [0.62, 6.1, 27.02], [2.82, 4.52, 27.12], [-1.57, 5.29, 38.03], [4.77, 2.98, 37.98], [0.56, 1.18, 37.98], [-0.56, 2.08, 36.23], [1.6, 2.92, 36.23], [-0.51, 4.44, 36.24], [-1.57, 5.28, 34.39], [4.82, 2.93, 34.37], [0.51, 1.22, 34.37], [-0.56, 2.08, 32.54], [1.6, 2.93, 32.53], [-0.5, 4.44, 32.53], [-1.57, 5.28, 30.71], [4.8, 2.95, 30.72], [0.54, 1.21, 30.73], [-0.56, 2.06, 28.92], [1.61, 2.93, 28.78], [-0.47, 4.4, 28.89], [-1.47, 5.21, 27.02], [4.86, 2.86, 27.0], [0.5, 1.15, 27.12]], "relaxed_positions_A": [[3.03, 5.71, 6.77], [0.9, 4.73, 8.17], [1.15, 2.75, 8.58], [2.86, 5.23, 8.26], [1.68, 0.93, 8.22], [4.65, 5.16, 8.82], [2.96, 3.38, 8.53], [-0.27, 5.83, 8.92], [4.2, 2.13, 9.13], [4.43, 0.21, 9.28], [-0.4, 2.64, 9.74], [0.05, 5.94, 10.62], [3.97, 2.12, 11.19], [3.96, 0.01, 11.3], [-0.27, 2.53, 11.48], [3.25, 4.93, 11.68], [1.44, 2.94, 11.66], [-0.31, 0.97, 12.05], [3.08, 3.3, 12.13], [-1.15, 5.78, 12.2], [-0.96, 3.75, 12.52], [2.84, 0.04, 12.99], [3.22, 3.06, 13.8], [-1.35, 5.76, 14.27], [5.25, 3.71, 14.58], [0.94, 6.2, 14.66], [-0.0, 2.15, 14.83], [4.64, 0.15, 14.98], [0.82, 4.57, 15.13], [-0.13, 0.52, 15.3], [2.02, 3.01, 15.38], [2.17, 0.96, 15.69], [4.04, 3.66, 16.17], [-0.0, 0.26, 16.98], [1.87, 2.96, 17.45], [2.02, 0.92, 17.76], [4.17, 3.41, 17.84], [1.2, 5.77, 18.01], [-0.6, 3.77, 18.16], [4.04, 1.78, 18.31], [1.08, 4.14, 18.48], [5.25, 0.22, 18.56], [3.38, 4.58, 18.87], [0.82, 0.87, 19.35], [1.2, 3.89, 20.16], [5.03, 0.2, 20.66], [3.11, 4.55, 20.96], [0.91, 0.64, 21.03], [4.33, 2.99, 21.26], [2.58, 0.98, 21.45], [-1.25, 5.41, 21.47], [4.26, 1.36, 21.71], [-0.06, 3.87, 21.69], [0.08, 1.87, 22.04], [1.79, 4.39, 22.5], [4.47, 1.1, 23.45], [-0.1, 3.92, 24.14], [-0.1, 1.76, 24.03], [1.91, 4.19, 24.2], [1.29, 0.25, 24.19], [3.64, 4.73, 24.2], [2.09, 2.67, 24.93], [-1.24, 5.12, 24.76], [3.11, 1.0, 24.77], [1.77, 5.19, 25.89], [-0.52, 1.87, 25.97], [2.66, 2.08, 38.05], [0.53, 6.19, 38.01], [2.77, 4.39, 38.01], [1.65, 5.29, 36.25], [3.81, 6.13, 36.26], [3.73, 1.24, 36.26], [2.66, 2.08, 34.41], [0.59, 6.14, 34.39], [2.72, 4.43, 34.39], [1.66, 5.29, 32.56], [3.82, 6.14, 32.56], [3.73, 1.23, 32.56], [2.66, 2.09, 30.66], [0.58, 6.17, 30.72], [2.72, 4.43, 30.7], [1.63, 5.32, 28.87], [3.81, 6.12, 28.85], [3.71, 1.26, 28.77], [2.66, 2.1, 26.89], [0.61, 6.11, 26.99], [2.81, 4.49, 27.14], [-1.57, 5.29, 38.05], [4.77, 2.98, 38.01], [0.56, 1.19, 38.01], [-0.56, 2.08, 36.25], [1.6, 2.93, 36.26], [-0.51, 4.44, 36.26], [-1.57, 5.29, 34.41], [4.82, 2.94, 34.39], [0.51, 1.23, 34.39], [-0.56, 2.08, 32.56], [1.6, 2.94, 32.56], [-0.5, 4.44, 32.56], [-1.57, 5.29, 30.71], [4.8, 2.95, 30.73], [0.52, 1.21, 30.72], [-0.58, 2.05, 28.91], [1.6, 2.92, 28.78], [-0.48, 4.38, 28.88], [-1.48, 5.2, 27.01], [4.87, 2.87, 26.97], [0.5, 1.12, 27.13]], "largest_force_eV_per_A": 0.023}, "notes_on_the_results": {"warnings": ["The Fermi level has reached r²SCAN's own conduction band, whose carriers hold it back, so the barriers are less sure. The edges are read just behind the relaxed atoms.", "The joined cell has rearranged, moving an atom of O in Zn₂V₂O₇ by 2.9 Å, and another search could end elsewhere.", "The crystals have begun to react or mix, and the values include that. These atoms have lost at least half of their shortest bonds to their own crystal, and are bonded to the other: 1 O of Zn₂V₂O₇ (from V to Si)."]}, "run_times": ["structure search with the learned potential PET-MAD and D3 (108 atoms): 362 s on 16 vCPUs (AMD EPYC).", "r²SCAN+rVV10 potentials and edges of a bulk crystal in our DFT code (11 atoms): 6 s on 16 vCPUs (AMD EPYC).", "HSE06 band edges of a bulk crystal in our DFT code (11 atoms): 8 s on 16 vCPUs (AMD EPYC).", "r²SCAN+rVV10 relaxation of a slab in our DFT code, 3 runs (42 to 108 atoms): 73 to 508 s each on 16 vCPUs (AMD EPYC, Intel Xeon).", "r²SCAN+rVV10 single point of a slab in our DFT code, 3 runs (42 to 108 atoms): 66 to 350 s each on 16 vCPUs (AMD EPYC, Intel Xeon)."]}